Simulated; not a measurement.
{"series": "The ideal strength of β-Si3N4-type crystals in tension along [2 -1 -1 0]", "what_changes": "the crystal", "about": "These values are gathered from the members' own records, and the series may have further members that aren't given here. A pair of members is compared in the methods that have both. The methods disagree on it if two put it in opposite orders, each by more than any stated margin, and it's otherwise too close to tell if one is within that margin. Signs are counted likewise. A percentage is null where the mean size is within the margin. Agreement between methods doesn't show that they're right.", "quantities": [{"quantity": "the peak stress, in GPa", "methods_and_checks": ["The ideal strength is the first peak of the true stress against the engineering strain, along a path that keeps the cell's periodicity and the symmetry that the load leaves. It is an upper bound for a crystal with no defects, and real ones usually fail far below it. Each functional followed its own path in VASP 6.6.1 (a patched build), but any value of HSE06's is an estimate from a single point. On the cases calculated so far, the main method missed its check against published measurements, most of them taken from abstracts or at second hand: the limit in tension should be at least the strength of the best whiskers, nanowires and sheets, and was 2.4 times that at the median of 31 axes. But it was over 10% below in 5, mostly fcc metals along [1 1 0], whose measurements are themselves doubtful. Over all, the order was right in 84% of the pairs whose measurements differ by over 30%."], "members": [{"member": "β-Si3N4-type Si3N4", "r2SCAN": 59.9, "PBEsol": 54.4, "RPBE": 51.9, "HSE06": 61.6}, {"member": "β-Si3N4-type Ge3N4", "r2SCAN": 38.6, "PBEsol": 33.5, "RPBE": 31.3, "HSE06": 41.6}], "agreement": {"margin": 0.2, "all methods": {"on_each_member's_sign": {"agree": 2, "disagree": 0}, "on_each_pair's_order": {"agree": 1, "disagree": 0}}, "PBEsol against r2SCAN": {"on_each_member's_sign": {"agree": 2, "disagree": 0}, "on_each_pair's_order": {"agree": 1, "disagree": 0}, "mean_difference": -5.3, "mean_absolute_difference_as_percent_of_the_mean_size": 10.8, "mean_absolute_difference_in_changes_between_members_as_percent_of_their_mean_size": 1.9}, "RPBE against r2SCAN": {"on_each_member's_sign": {"agree": 2, "disagree": 0}, "on_each_pair's_order": {"agree": 1, "disagree": 0}, "mean_difference": -7.65, "mean_absolute_difference_as_percent_of_the_mean_size": 15.5, "mean_absolute_difference_in_changes_between_members_as_percent_of_their_mean_size": 3.3}, "HSE06 against r2SCAN": {"on_each_member's_sign": {"agree": 2, "disagree": 0}, "on_each_pair's_order": {"agree": 1, "disagree": 0}, "mean_difference": 2.35, "mean_absolute_difference_as_percent_of_the_mean_size": 4.8, "mean_absolute_difference_in_changes_between_members_as_percent_of_their_mean_size": 6.1}}}, {"quantity": "the strain at the peak, in per cent", "methods_and_checks": ["The ideal strength is the first peak of the true stress against the engineering strain, along a path that keeps the cell's periodicity and the symmetry that the load leaves. It is an upper bound for a crystal with no defects, and real ones usually fail far below it. Each functional followed its own path in VASP 6.6.1 (a patched build), but any value of HSE06's is an estimate from a single point. On the cases calculated so far, the main method missed its check against published measurements, most of them taken from abstracts or at second hand: the limit in tension should be at least the strength of the best whiskers, nanowires and sheets, and was 2.4 times that at the median of 31 axes. But it was over 10% below in 5, mostly fcc metals along [1 1 0], whose measurements are themselves doubtful. Over all, the order was right in 84% of the pairs whose measurements differ by over 30%."], "members": [{"member": "β-Si3N4-type Si3N4", "r2SCAN": 21.6, "PBEsol": 20.3, "RPBE": 21.4}, {"member": "β-Si3N4-type Ge3N4", "r2SCAN": 19.4, "PBEsol": 16.9, "RPBE": 18.8}], "agreement": {"margin": 2.0, "all methods": {"on_each_member's_sign": {"agree": 2, "disagree": 0}, "on_each_pair's_order": {"agree": 1, "disagree": 0}}, "PBEsol against r2SCAN": {"on_each_member's_sign": {"agree": 2, "disagree": 0}, "on_each_pair's_order": {"agree": 1, "disagree": 0}, "mean_difference": -1.9, "mean_absolute_difference_as_percent_of_the_mean_size": 9.3, "mean_absolute_difference_in_changes_between_members_as_percent_of_their_mean_size": 54.5}, "RPBE against r2SCAN": {"on_each_member's_sign": {"agree": 2, "disagree": 0}, "on_each_pair's_order": {"agree": 1, "disagree": 0}, "mean_difference": -0.4, "mean_absolute_difference_as_percent_of_the_mean_size": 2.0, "mean_absolute_difference_in_changes_between_members_as_percent_of_their_mean_size": 18.2}}}]}